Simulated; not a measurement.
{"formula": "GdPtSbO6", "space_group": "P312", "property": "magnetic ordering temperature, exchange couplings and magnons", "method": {"name": "r²SCAN fit to collinear orders' energies, with a classical Monte Carlo", "program": "The DFT code and UppASD 6.0.2", "known_error": "Our tests had too few crystals with such spins to give its error."}, "notes": ["These values belong to the calculated collinear order, which may well not be the real one, and another order would have others.", "The couplings are from the energies of collinear orders, with the relaxed crystal held. 16 runs were made, in cells of up to 36 atoms. The k-meshes have 24 to 48 points.", "The model leaves out anisotropy, which can hold a collinear order against a small gain.", "The Curie–Weiss temperature is much rougher than an ordering temperature, and can have the wrong sign where couplings compete.", "A coupling's neighbours are the number of such pairs that an atom of its first site has, on average.", "With the same couplings, quantum spins S would have mean-field and Curie–Weiss temperatures (S + 1)/S times as large as these classical ones.", "The model leaves out the spins' dipolar energy, which matters where they order at a few kelvin.", "The values leave out spin–orbit coupling.", "The remaining notes are on the crystal's structure and ground state.", "The gap in r²SCAN is typically 20 to 30% too narrow, by our tests.", "r²SCAN can choose the wrong magnetic order, or give one to a crystal that really has none."], "caution": "Some of these results are doubtful; see the notes after them.", "values": {"curie_temperature_K": null, "mean_field_temperature_K": null, "curie_weiss_temperature_K": -0.11, "model_keeps_the_order": false, "magnon_bandwidth_meV": null, "mean_spins_with_what_they_induce_μB": {"Gd": 7.0}, "chief_couplings": [{"pair": "Gd–Gd", "distance_Å": 4.94, "neighbours": 2, "J_meV": -0.01}, {"pair": "Gd–Gd", "distance_Å": 5.24, "neighbours": 6, "J_meV": 0.0}, {"pair": "Gd–Gd", "distance_Å": 7.2, "neighbours": 12, "J_meV": 0.0}, {"pair": "Gd–Gd", "distance_Å": 9.08, "neighbours": 6, "J_meV": 0.0}]}, "structure": {"cell": {"a": 5.243, "c": 4.937}, "sites": [["Gd", "1a", 0, 0, 0], ["Pt", "1d", "1/3", "2/3", 0.5], ["Sb", "1f", "2/3", "1/3", 0.5], ["O", "6l", 0.3595, 0.0027, 0.2804]], "relaxed_in": "r²SCAN", "starting_structure": "a guess, made by putting other elements into another crystal's structure, and relaxing or resizing it with learned potentials"}, "ground_state": {"method": "r²SCAN", "program": "dft", "energy_above_hull_meV_per_atom": 0, "magnetic_order": "ferromagnetic", "kind_of_order_is_decided_in_this_method": false}, "notes_on_the_results": {"notes": ["They are fitted to E = −Σ J e·e over pairs of unit vectors, so a positive J favours parallel spins. There are 5 couplings, out to 9.1 Å, which take in those of longer bonds. The fit misses the energies by 0.00 meV per spin, where those energies span 0.03 meV per spin.", "All of one atom's couplings add up to: Gd −0.03 meV.", "Cooled in UppASD, the model ends in another collinear order, 0.03 meV per spin below this order. In that state the Gd–Gd pairs at 4.94 Å that are parallel in this order have a mean cosine of −1.00, and the Gd–Gd pairs at 5.24 Å that are parallel in this order have a mean cosine of −0.33.", "In a classical Monte Carlo (UppASD) the cooled state orders at 0.05 K, against 0.12 K in mean field. Since that state isn't the collinear order that was calculated, neither of its temperatures is given as a value.", "The remaining notes are on the crystal's structure and ground state.", "The magnetic order is undecided, since the lowest states are too close to rank with confidence.", "The gap depends on the order: in r²SCAN and on the same k-points, another state, with opposed spins and no net moment, has a gap that is 0.06 eV wider."]}, "run_times": {"this_property": ["r²SCAN single point, 6 runs (18 atoms, spin-polarised): from 19 s to 52 s (both of those: 48 k-points) on 4 vCPUs (Intel Xeon), summing to 3.6 min.", "r²SCAN single point, 10 runs (36 atoms, spin-polarised): from 15 s (30 k-points) to 51 s (24 k-points) on 16 vCPUs (Intel Xeon), summing to 4.7 min.", "UppASD, classical Heisenberg Monte Carlo temperature scan with the model's ground state (1 spin and 13 couplings per cell, supercells of some thousands of spins): 24 s on 16 vCPUs (Intel Xeon).", "Together these used 96 vCPU-minutes."]}}